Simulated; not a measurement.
{"material": "R-3m GeSb₂Te₄(0001) on P6₃/mmc K₃P(0001)", "family": "junctions of semiconductors and insulators", "design": {"substrate": "K3P", "film": "GeSb2Te4", "fit": 1}, "method": "One abrupt interface between two stoichiometric slabs in vacuum, at 0 K, with the film strained to the substrate. Indices are on the axes of each space group's standard setting. Each crystal was relaxed beforehand in r²SCAN+rVV10 in VASP. The learned potential PET-MAD ranked its faces and endings, and with D3 chose the arrangement, and but for magnetic metals and some other magnets set the film's thinning and inner displacements and each slab's far face, which DFT holds as they are. r²SCAN+rVV10 in our DFT code (PAW, 480 eV, dipole correction) relaxed up to 6 Å on each side of the interface, and the same atoms of each slab alone, for up to three pairs of endings. The values are those of the pair with the highest work of separation less the cost of its two cuts, which is the potential's less what the bare slabs gain in DFT. Band edges are those of the unstrained bulk crystals in HSE06, plus any spin–orbit shift, lined up by the atoms' potentials in each slab's middle, and followed to the interface along any field there. The spin–orbit shifts of GeSb₂Te₄ are HSE06's own, on that build. They're how far the whole zone's edges move, against the mean potential, when the coupling is turned on.", "check_against_measurements": {"summary": "The valence offsets were compared with published measurements on 103 pairs, whatever face was measured, and the conduction offsets on 40, many of them derived from measured gaps. They were 0.91 and 0.93 eV off (root mean square). Half of the valence offsets were within 0.38 eV, but 19 missed by over 1 eV, and the worst by 3.9 eV. Sorted afterwards, those with a face that is said to be made neutral by a partly filled plane, or with a warning of a field, did no better than predicting no change, and those with a gap of over 6 eV were about 1.2 eV off. The work and the dipole are unchecked. About a fifth of the library was added after this comparison: most of its magnets, ordered alloys and semimetals, every crystal of over 24 atoms, and those with Pr, Nd or a noble gas.", "properties": {"valence offset": {"bar": "missed, with a mean error in a change of 0.92 eV, against a bar of 0.35 and 1.76 for predicting no change", "least_change_taken_as_resolved": "0.95 eV"}, "conduction offset": {"bar": "missed, with a mean error in a change of 0.70 eV, against a bar of 0.35 and 1.42 for predicting no change", "least_change_taken_as_resolved": "0.95 eV"}}}, "known_limit": "Our DFT code often warns that a k-mesh, which is shifted off Γ, lacks the crystal's symmetry. For 107 bulk crystals with that warning, the HSE06 gaps were within 0.1 eV of VASP's. Its effect on the slabs is untested.", "warnings": ["GeSb₂Te₄ is a small ordered cell, which stands for a crystal whose mixed atoms are usually disordered. Its gap and band edges may differ from a random one's by a few tenths of an eV.", "Nothing tests how far the two crystals would react in time, or whether this interface could be grown. Other faces, endings or oxygen contents can give very different values."], "caution": "Some of these results are doubtful; see the notes after them.", "substrate": {"formula": "K3P", "space_group": "P6_3/mmc", "lattice_lengths_A": [5.642, 5.642, 9.967], "face": "(0001)", "cells_in_the_ending": 1, "outer_planes_before_relaxing": "K, KP at 1.7 Å", "on_the_relaxed_bare_face": "each element's outermost atom lies at a depth of 0.0 Å for K and 1.8 Å for P", "hse06_gap_eV": 0.87, "r2scan_rvv10_gap_without_spin_orbit_coupling_eV": 0.59, "spin_orbit_coupling_included": false, "bare_ionisation_energy_eV": 2.41, "bare_electron_affinity_eV": 1.54}, "film": {"formula": "GeSb2Te4", "space_group": "R-3m", "lattice_lengths_A": [4.26, 4.26, 41.25], "face": "(0001)", "cells_in_the_ending": 1, "outer_planes_before_relaxing": "Te, Sb at 1.7 Å", "on_the_relaxed_bare_face": "each element's outermost atom lies at a depth of 0.0 Å for Te, 1.7 Å for Sb and 5.4 Å for Ge", "note": "The lattice lengths are the unstrained crystal's, and the bare levels the strained film's.", "hse06_gap_eV": 0.12, "r2scan_rvv10_gap_without_spin_orbit_coupling_eV": 0.31, "spin_orbit_coupling_included": true, "bare_ionisation_energy_eV": 4.57, "bare_electron_affinity_eV": 4.44}, "fit": "7 cells of GeSb₂Te₄(0001) on 4 of K₃P(0001), with [1-540] along [11-20], in 110.3 Å² and 178 atoms; the film is strained by +0.1% and +0.1% in the plane and +0.0% along its normal", "values": {"valence_offset_eV": -0.01, "conduction_offset_eV": -0.76, "work_of_separation_J_per_m2": 0.47, "shortest_distance_across_A": 3.41, "interface_dipole_eV": 2.15, "alignment": "between types I and II, as the two valence edges are nearly level"}, "standard_errors": {"valence_offset_eV": 0.2, "conduction_offset_eV": 0.2, "interface_dipole_eV": 0.2}, "definitions": {"valence_offset_eV": "The film's valence edge less the substrate's.", "conduction_offset_eV": "The film's conduction edge less the substrate's.", "work_of_separation_J_per_m2": "The energy to part the interface into two relaxed slabs, with the film still strained.", "shortest_distance_across_A": "The shortest distance between an atom of the substrate and one of the film.", "interface_dipole_eV": "How far joining raises the film's levels against the substrate's, from where a common vacuum level puts them.", "standard_errors": "Rough allowances for tied endings, a field in a slab, charge in r²SCAN's bands or a semimetal's gap on the k-mesh. They aren't statistical, and leave out the method's own error."}, "search": ["the learned potential PET-MAD, with D3's dispersion, relaxed 32 placings, and has a work of separation of 0.68 J/m² for this one", "K₃P ends, before relaxing and in one cell of its face, in K, KP at 1.7 Å", "GeSb₂Te₄ ends, before relaxing and in one cell of its face, in Te, Sb at 1.7 Å"], "other_endings": [], "bonding": "shortest distance across 3.41 Å (Te–K, the film's atom first); contacts within 1.17 times their covalent radii and 0.7 Å of both atoms' shortest: Te–K 11.8 per nm² at 3.41–3.98 Å", "structure": {"cell_A": [[11.284, 0.0, 0.0], [-5.642, 9.772, 0.0], [0.0, 0.0, 64.0]], "symbols": "K K P K K K P K K K P K K K P K K K P K K K P K K K P K K K P K K K P K K K P K K K P K K K P K K K P K K K P K K K P K K K P K K K P K K K P K K K P K K K P K Te Sb Te Ge Te Sb Te Te Sb Te Ge Te Sb Te Te Sb Te Ge Te Sb Te Te Sb Te Ge Te Sb Te Te Sb Te Ge Te Sb Te Te Sb Te Ge Te Sb Te Te Sb Te Ge Te Sb Te Te Sb Te Ge Te Sb Te Te Sb Te Ge Te Sb Te Te Sb Te Ge Te Sb Te Te Sb Te Ge Te Sb Te Te Sb Te Ge Te Sb Te Te Sb Te Ge Te Sb Te Te Sb Te Ge Te Sb Te", "substrate_atoms": 80, "positions_from_the_learned_potential_A": [[0.01, 3.26, 6.69], [-5.63, 9.77, 8.43], [2.82, 1.62, 8.45], [-0.0, 3.26, 10.14], [2.82, 1.63, 11.77], [0.0, 0.0, 13.45], [0.0, 3.26, 13.45], [2.82, 1.63, 15.14], [0.0, 3.26, 16.75], [0.0, 0.0, 18.44], [2.82, 1.63, 18.44], [0.0, 3.26, 20.12], [2.82, 1.63, 21.74], [0.0, 0.0, 23.42], [0.0, 3.26, 23.42], [2.82, 1.63, 25.1], [-0.01, 3.47, 26.93], [5.65, 9.75, 27.58], [2.74, 1.65, 28.3], [-0.51, 2.32, 30.37], [-2.81, 8.14, 6.69], [-2.81, 4.88, 8.43], [-0.0, 6.5, 8.45], [-2.82, 8.14, 10.14], [0.0, 6.51, 11.77], [-2.82, 4.89, 13.45], [-2.82, 8.14, 13.45], [0.0, 6.51, 15.14], [-2.82, 8.14, 16.75], [-2.82, 4.89, 18.44], [0.0, 6.51, 18.44], [-2.82, 8.14, 20.12], [0.0, 6.51, 21.74], [-2.82, 4.89, 23.42], [-2.82, 8.14, 23.42], [0.0, 6.51, 25.1], [-2.59, 8.05, 26.92], [-2.72, 5.16, 29.36], [0.01, 6.51, 28.21], [-3.35, 8.99, 30.36], [5.65, 3.26, 6.69], [0.01, 9.77, 8.43], [8.46, 1.62, 8.45], [5.64, 3.26, 10.14], [8.46, 1.63, 11.77], [5.64, 0.0, 13.45], [5.64, 3.26, 13.45], [8.46, 1.63, 15.14], [5.64, 3.26, 16.75], [5.64, 0.0, 18.44], [8.46, 1.63, 18.44], [5.64, 3.26, 20.12], [8.46, 1.63, 21.74], [5.64, 0.0, 23.42], [5.64, 3.26, 23.42], [8.46, 1.63, 25.1], [5.65, 3.28, 26.89], [0.18, 9.54, 29.36], [8.45, 1.54, 28.3], [5.65, 3.22, 30.21], [2.83, 8.14, 6.69], [2.83, 4.88, 8.43], [5.64, 6.5, 8.45], [2.82, 8.14, 10.14], [5.64, 6.51, 11.77], [2.82, 4.89, 13.45], [2.82, 8.14, 13.45], [5.64, 6.51, 15.14], [2.82, 8.14, 16.75], [2.82, 4.89, 18.44], [5.64, 6.51, 18.44], [2.82, 8.14, 20.12], [5.64, 6.51, 21.74], [2.82, 4.89, 23.42], [2.82, 8.14, 23.42], [5.64, 6.51, 25.1], [2.65, 8.0, 26.93], [2.53, 4.82, 29.37], [5.71, 6.52, 28.3], [3.83, 8.12, 30.35], [3.22, 3.68, 57.31], [0.8, 4.15, 55.61], [2.41, 6.01, 53.61], [3.22, 3.68, 51.95], [0.8, 4.15, 50.26], [1.61, 1.82, 48.26], [3.22, 3.68, 46.56], [0.8, 4.15, 43.6], [2.41, 6.01, 41.9], [3.22, 3.68, 39.89], [0.8, 4.15, 38.21], [1.61, 1.81, 36.5], [3.25, 3.69, 34.53], [0.86, 4.21, 32.82], [-0.81, 2.29, 57.31], [8.05, 2.76, 55.61], [-1.62, 4.61, 53.61], [-0.81, 2.29, 51.95], [8.05, 2.75, 50.26], [8.86, 0.42, 48.26], [-0.81, 2.29, 46.56], [8.05, 2.75, 43.6], [-1.62, 4.61, 41.9], [-0.81, 2.29, 39.89], [8.05, 2.75, 38.21], [8.87, 0.43, 36.5], [-0.78, 2.33, 34.58], [8.06, 2.78, 32.78], [-3.23, 9.27, 57.31], [5.64, 9.74, 55.61], [1.6, 1.82, 53.61], [-3.23, 9.27, 51.95], [5.64, 9.73, 50.26], [6.44, 7.4, 48.26], [-3.23, 9.27, 46.56], [5.64, 9.73, 43.6], [1.61, 1.82, 41.9], [-3.23, 9.27, 39.89], [5.64, 9.73, 38.21], [6.43, 7.42, 36.5], [-3.2, 9.21, 34.58], [5.64, 9.73, 32.85], [6.44, 0.89, 57.31], [4.02, 1.36, 55.61], [5.63, 3.22, 53.61], [6.44, 0.89, 51.95], [4.02, 1.36, 50.26], [-0.81, 8.8, 48.26], [6.44, 0.89, 46.56], [4.02, 1.36, 43.6], [5.64, 3.22, 41.9], [6.44, 0.89, 39.89], [4.02, 1.36, 38.21], [-0.81, 8.81, 36.5], [6.42, 0.91, 34.53], [4.04, 1.34, 32.77], [4.02, 7.87, 57.31], [1.61, 8.34, 55.61], [8.86, 0.43, 53.61], [4.02, 7.87, 51.95], [1.61, 8.34, 50.26], [2.41, 6.01, 48.26], [4.02, 7.87, 46.56], [1.61, 8.34, 43.6], [8.86, 0.42, 41.9], [4.02, 7.87, 39.89], [1.61, 8.34, 38.21], [2.42, 6.0, 36.51], [3.97, 7.87, 34.58], [1.52, 8.35, 32.82], [7.25, 5.08, 57.31], [4.83, 5.55, 55.61], [6.44, 7.41, 53.61], [7.25, 5.08, 51.95], [4.83, 5.54, 50.26], [5.64, 3.22, 48.26], [7.25, 5.08, 46.56], [4.83, 5.54, 43.6], [6.44, 7.4, 41.9], [7.25, 5.08, 39.89], [4.83, 5.54, 38.21], [5.64, 3.22, 36.54], [7.25, 5.05, 34.53], [4.8, 5.54, 32.77], [-0.01, 6.47, 57.31], [-2.42, 6.94, 55.61], [-0.81, 8.8, 53.61], [-0.01, 6.47, 51.95], [-2.42, 6.94, 50.26], [-1.62, 4.61, 48.26], [-0.01, 6.47, 46.56], [-2.42, 6.94, 43.6], [-0.81, 8.8, 41.9], [-0.01, 6.47, 39.89], [-2.42, 6.94, 38.21], [-1.63, 4.61, 36.5], [-0.0, 6.47, 34.55], [-2.39, 6.85, 32.82]], "relaxed_positions_A": [[0.01, 3.26, 6.69], [-5.63, 9.77, 8.43], [2.82, 1.62, 8.45], [-0.0, 3.26, 10.14], [2.82, 1.63, 11.77], [0.0, 0.0, 13.45], [0.0, 3.26, 13.45], [2.82, 1.63, 15.14], [0.0, 3.26, 16.75], [0.0, 0.0, 18.44], [2.82, 1.63, 18.44], [0.0, 3.26, 20.12], [2.82, 1.63, 21.74], [0.0, 0.0, 23.42], [0.0, 3.26, 23.42], [2.82, 1.63, 25.1], [0.0, 3.49, 26.86], [5.64, 9.76, 27.5], [2.75, 1.65, 28.36], [-0.31, 2.36, 30.26], [-2.81, 8.14, 6.69], [-2.81, 4.88, 8.43], [-0.0, 6.5, 8.45], [-2.82, 8.14, 10.14], [0.0, 6.51, 11.77], [-2.82, 4.89, 13.45], [-2.82, 8.14, 13.45], [0.0, 6.51, 15.14], [-2.82, 8.14, 16.75], [-2.82, 4.89, 18.44], [0.0, 6.51, 18.44], [-2.82, 8.14, 20.12], [0.0, 6.51, 21.74], [-2.82, 4.89, 23.42], [-2.82, 8.14, 23.42], [0.0, 6.51, 25.1], [-2.61, 8.02, 26.86], [-2.71, 5.07, 29.32], [0.0, 6.51, 28.25], [-3.42, 8.83, 30.26], [5.65, 3.26, 6.69], [0.01, 9.77, 8.43], [8.46, 1.62, 8.45], [5.64, 3.26, 10.14], [8.46, 1.63, 11.77], [5.64, 0.0, 13.45], [5.64, 3.26, 13.45], [8.46, 1.63, 15.14], [5.64, 3.26, 16.75], [5.64, 0.0, 18.44], [8.46, 1.63, 18.44], [5.64, 3.26, 20.12], [8.46, 1.63, 21.74], [5.64, 0.0, 23.42], [5.64, 3.26, 23.42], [8.46, 1.63, 25.1], [5.64, 3.26, 26.83], [0.11, 9.57, 29.31], [8.47, 1.54, 28.36], [5.65, 3.24, 30.17], [2.83, 8.14, 6.69], [2.83, 4.88, 8.43], [5.64, 6.5, 8.45], [2.82, 8.14, 10.14], [5.64, 6.51, 11.77], [2.82, 4.89, 13.45], [2.82, 8.14, 13.45], [5.64, 6.51, 15.14], [2.82, 8.14, 16.75], [2.82, 4.89, 18.44], [5.64, 6.51, 18.44], [2.82, 8.14, 20.12], [5.64, 6.51, 21.74], [2.82, 4.89, 23.42], [2.82, 8.14, 23.42], [5.64, 6.51, 25.1], [2.61, 8.01, 26.86], [2.6, 4.87, 29.32], [5.71, 6.55, 28.35], [3.73, 8.29, 30.26], [3.22, 3.68, 57.3], [0.8, 4.15, 55.61], [2.41, 6.01, 53.6], [3.22, 3.68, 51.94], [0.8, 4.15, 50.26], [1.61, 1.82, 48.25], [3.22, 3.68, 46.55], [0.8, 4.15, 43.59], [2.41, 6.01, 41.89], [3.22, 3.68, 39.89], [0.8, 4.15, 38.2], [1.61, 1.82, 36.49], [3.25, 3.7, 34.51], [0.87, 4.24, 32.85], [-0.81, 2.29, 57.3], [8.05, 2.76, 55.61], [-1.62, 4.61, 53.6], [-0.81, 2.29, 51.94], [8.05, 2.75, 50.26], [8.86, 0.42, 48.25], [-0.81, 2.29, 46.55], [8.05, 2.75, 43.59], [-1.62, 4.61, 41.89], [-0.81, 2.29, 39.89], [8.05, 2.75, 38.2], [8.87, 0.43, 36.49], [-0.81, 2.31, 34.59], [8.1, 2.76, 32.76], [-3.23, 9.27, 57.3], [5.64, 9.74, 55.61], [1.6, 1.82, 53.6], [-3.23, 9.27, 51.94], [5.64, 9.73, 50.26], [6.44, 7.4, 48.25], [-3.23, 9.27, 46.55], [5.64, 9.73, 43.59], [1.61, 1.82, 41.89], [-3.23, 9.27, 39.89], [5.64, 9.73, 38.2], [6.44, 7.4, 36.49], [-3.23, 9.22, 34.6], [5.64, 9.74, 32.88], [6.44, 0.89, 57.3], [4.02, 1.36, 55.61], [5.63, 3.22, 53.6], [6.44, 0.89, 51.94], [4.02, 1.36, 50.26], [-0.81, 8.8, 48.25], [6.44, 0.89, 46.55], [4.02, 1.36, 43.59], [5.64, 3.22, 41.89], [6.44, 0.89, 39.89], [4.02, 1.36, 38.2], [-0.8, 8.82, 36.5], [6.39, 0.91, 34.51], [4.02, 1.35, 32.76], [4.02, 7.87, 57.3], [1.61, 8.34, 55.61], [8.86, 0.43, 53.6], [4.02, 7.87, 51.94], [1.61, 8.34, 50.26], [2.41, 6.01, 48.25], [4.02, 7.87, 46.55], [1.61, 8.34, 43.59], [8.86, 0.42, 41.89], [4.02, 7.87, 39.89], [1.61, 8.34, 38.2], [2.43, 5.99, 36.51], [3.97, 7.87, 34.6], [1.53, 8.35, 32.86], [7.25, 5.08, 57.3], [4.83, 5.55, 55.61], [6.44, 7.41, 53.6], [7.25, 5.08, 51.94], [4.83, 5.54, 50.26], [5.64, 3.22, 48.25], [7.25, 5.08, 46.55], [4.83, 5.54, 43.59], [6.44, 7.4, 41.89], [7.25, 5.08, 39.89], [4.83, 5.54, 38.2], [5.64, 3.22, 36.53], [7.23, 5.03, 34.51], [4.83, 5.58, 32.76], [-0.01, 6.47, 57.3], [-2.42, 6.94, 55.61], [-0.81, 8.8, 53.6], [-0.01, 6.47, 51.94], [-2.42, 6.94, 50.26], [-1.62, 4.61, 48.25], [-0.01, 6.47, 46.55], [-2.42, 6.94, 43.59], [-0.81, 8.8, 41.89], [-0.01, 6.47, 39.89], [-2.42, 6.94, 38.2], [-1.64, 4.61, 36.51], [-0.02, 6.46, 34.59], [-2.39, 6.87, 32.86]], "largest_force_eV_per_A": 0.032}, "notes_on_the_results": {"warnings": ["Spin–orbit coupling may close or invert GeSb₂Te₄'s gap, so its edges may be out by a few tenths of an eV.", "In r²SCAN's narrower gaps the two crystals' bands overlap, so charge that passes between them may make the offsets too small.", "The comparison with measurements had no search of the whole zone, and took every spin–orbit shift from r²SCAN, so it doesn't test how the edges of GeSb₂Te₄ are found here."]}, "run_times": ["structure search with the learned potential PET-MAD and D3 (178 atoms): 308 s on 16 vCPUs (AMD EPYC).", "r²SCAN+rVV10 potentials and edges of a bulk crystal in our DFT code, 2 runs (7 to 8 atoms): 7 to 18 s each on 16 vCPUs (AMD EPYC, Intel Xeon).", "HSE06 band edges of a bulk crystal in our DFT code, 2 runs (7 to 8 atoms): 8 to 31 s each on 16 vCPUs (AMD EPYC).", "r²SCAN+rVV10 relaxation of a slab in our DFT code, 3 runs (80 to 178 atoms): 53 to 1,501 s each on 16 vCPUs (Intel Xeon).", "r²SCAN+rVV10 single point of a slab in our DFT code, 3 runs (80 to 178 atoms): 76 to 733 s each on 16 vCPUs (Intel Xeon).", "HSE06 band edges of K₃P, at listed points and over the zone, in our DFT code (8 atoms): 12 s on 16 vCPUs (AMD EPYC).", "HSE06 band edges of GeSb₂Te₄, at listed points and over the zone, in our DFT code (7 atoms): 35 s on 16 vCPUs (Intel Xeon).", "HSE06 band edges of GeSb₂Te₄ over the zone, without and with spin–orbit coupling, each started from r²SCAN, in our DFT code (7 atoms): 131 s on 16 vCPUs (Intel Xeon)."]}